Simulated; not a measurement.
{"film": "amorphous In–Ga–Zn oxide (In:Ga:Zn = 1:1:2)", "defect": "two H in an oxygen vacancy", "series": "Pairs of H in oxygen vacancies in amorphous In–Ga–Zn oxide (In:Ga:Zn = 1:1:2), from site to site", "method": "Plane-wave PAW DFT in our DFT code, at the one k-point (¼, ¼, ¼) and at the film's own fixed lattice. r²SCAN found the structures, with the middle of a smooth cutoff at 330 eV in the searches and then at 540 eV. HSE06, DD-PBE0 and HISS are single points at those structures, at 510 eV. DD-PBE0 has 1/ε∞ = 0.28 of exact exchange, by the film's calculated ε∞, and HISS is a double range-separated hybrid. An even number of electrons was relaxed without spin, and then tested for a lower magnetic state in r²SCAN, but in the hybrids only at saddles with a narrow gap. \"HSE06, relaxed\" is no single point, but has each structure converged again in HSE06. At each charge DFT relaxed starting structures about the site, and for a full shell that stayed there a learned potential proposed more. The lowest form at the site was taken, which needn't be the lowest in the cell. Where hops were searched, it then settled, step by step, into any lower minimum that it reaches with its electrons kept, either over less than 0.2 eV or, if that minimum is no hop away, by a way no higher than its lowest hop. Values are for the settled form unless they say otherwise. At charge 0 only forms with both H on metals were searched, and others may lie lower. At +2, which was searched less widely, the pair is H₂, or one H on metal with a hydroxyl near it. A hop moves an O or H by over 1.5 Å to another site, or changes what an H is bonded to. It keeps any trapped electrons at every minimum and saddle on its way, and in r²SCAN has a barrier back of at least 0.15 eV. Its barrier is r²SCAN's highest saddle over the start, with no zero-point energy or correction for images. Where it has several, those within 0.1 eV of that one were tested too, and some lower ones, as where its prefactor is large. Its rate adds the waiting time over any of them that lengthens the wait by a quarter or more in some method. An untested one may still be the slowest. A rate is along that one way, and counts no time in any minimum but the start. A hop's end may fall further. A single hop may be undone, so these aren't the activation energies of diffusion. Climbing-image nudged elastic bands (NEBs) ran towards the likeliest neighbouring minima. A saddle was sought at each hump, and any that converged was relaxed down both sides, until saddles, or NEBs with no hump, joined the two ends, or a few rounds had run. The lowest hops found are given, with each sort of end in turn. Rates are from harmonic transition-state theory with quantum modes and no thermal expansion, times Skodje and Truhlar's tunnelling factor for a parabolic barrier. A prefactor is one saddle's rate divided by exp(−barrier/kT), so it includes the zero-point energy, which the barrier leaves out. Every method's rate has r²SCAN's prefactor, in which any other mode within 15 cm⁻¹ of zero counts as 15. The modes are the whole cell's, at the lower cutoff. Structures and charges are r²SCAN's. In, Ga and Zn count as bonded to O within 2.65, 2.35 and 2.5 Å, and to H within 2.45, 2.2 and 2.25. A bond to O is broken or made if it passes that by 0.15 Å on both sides. Coordinates are in Å from the O, the vacant site, the H or the middle of two H.", "film's_making": "The film is modelled by 8 cubic, periodic and stoichiometric cells of 162 atoms, with no surface and no hydrogen of their own. A learned potential cooled each from a melt, at 30 K/ps from 1,900 to 700 K, at no pressure. Most compositions were cooled more slowly, but those like this one then tend to crystallise. r²SCAN relaxed the cells to zero pressure, though a cube keeps a shear stress of about 1 GPa, and aged them: it put a vacancy (neutral, and +2) or a proton at each O, or a hydride beside each metal atom, relaxed, undid that and relaxed again, and kept any form that was over 0.04 eV lower with no O–O or metal–metal bond. A wider search can still find lower ones. A sputtered or ALD film isn't made so, and its structure may differ.", "known_errors": "At 34 sites r²SCAN's search was repeated with twice the effort and another seed. Of their 50 lowest barriers, 37 stayed within 0.05 eV. The rest moved by a median of 24%, and three several-fold, mostly as the defect began in another form. At the full cutoff and with opposite finite differences, 12 hops' r²SCAN prefactors moved by 0.08 of a decade (root mean square; 20%), but the harmonic approximation itself wasn't tested. Converged again in cells eight times as large, in r²SCAN at the lower cutoff, 61 barriers moved by 0.10 eV (root mean square; 12% of their mean), and most where the defect rearranges the film widely. Nine more had saddles whose filled level lay over r²SCAN's conduction edge or within 0.3 eV of it, and at least four of those ionised. Even with their electrons kept at the defect, the nine fell by 25% on average (17% in HSE06 at those structures), and two by over 75%. At the same structures, 31 r²SCAN barriers differed in VASP by 0.05 eV (root mean square; 6%). Against the RPA at the same structures, 36 barriers of defects with H were on average 12% lower in r²SCAN, and 7 to 8% in HSE06 and DD-PBE0, while HISS's scattered by 12%. For 24 of bare vacancies, the root mean square difference was 5% in HSE06 and DD-PBE0, 10% in r²SCAN and 14% in HISS.", "lab_check": "We found no measured barrier or rate that is known to be this defect's, so these values are unchecked. Models of films' anneals and transistors' drift that were built on like calculations have missed their tests against measurements.", "cell": {"atoms": "In18 Ga18 Zn36 O90", "side_Å": 12.73, "film's_density_g/cm³": 5.67}, "site": "cell 8, site 133 (In2Zn2), an O that was chosen at random, apart from its cell's others", "charges": [{"charge": "0", "start": {"vacant_O_site_in_the_perfect_film": {"its_metals_(and_how_many_O_each_has)": "Zn at 1.97 Å (4 O), Zn at 2.07 Å (5 O), In at 2.13 Å (6 O), In at 2.29 Å (6 O)", "Bader_charge_e": -1.28, "electron's_potential_energy_over_the_mean_at_O_eV": 0.06}, "hydrogen_is": "two H on metals", "hydrogen": [{"nearest_O_Å": 2.661, "its_metals": "Zn at 1.68 Å (3 O), In at 1.91 Å (5 O)", "other_H_Å": 2.381, "Bader_charge_e": -0.46}, {"nearest_O_Å": 2.553, "its_metals": "In at 1.73 Å (5 O)", "other_H_Å": 2.381, "Bader_charge_e": -0.35}]}, "search": "31 relaxations at neighbouring places, 25 NEBs and 38 saddles", "hops": [{"hop": "H moves among the metals", "saddles_on_the_way": 1, "H_moves_Å": [0.55, 1.51], "film's_change": {"furthest_move": "Zn by 0.82 Å", "move_over_0.5_Å": "1 Zn and 1 O", "bonds_broken": "4 Zn–O", "bonds_made": "1 Zn–O"}, "saddle": {"its_unstable_mode_moves_most": "H", "hydrogen": [{"nearest_O_Å": 2.686, "its_metals": "Zn at 1.68 Å (3 O), In at 1.88 Å (5 O)", "other_H_Å": 2.408, "Bader_charge_e": -0.47}, {"nearest_O_Å": 2.54, "its_metals": "Zn at 1.65 Å (4 O)", "other_H_Å": 2.408, "Bader_charge_e": -0.43}], "atoms_within_3.5_Å_of_the_moving_H_xyz": "H 0.00 0.00 0.00; Zn -0.32 -0.19 1.61; H -2.38 0.34 0.12; O 2.08 1.45 0.21; In -0.25 0.20 -2.58; O -1.25 -2.12 0.81; Zn 0.32 -2.67 -0.21; Zn -2.35 -1.22 -0.50; O 0.81 -1.62 -2.01; O -0.25 1.87 2.31; O 1.51 -0.15 2.77; O -0.55 3.08 -0.45; Zn 1.39 2.76 -1.05; In -2.60 1.96 -0.81; O -1.83 -1.67 -2.41; In 1.85 1.97 2.19", "imaginary_wavenumber_cm⁻¹": 66}, "end": {"hydrogen_is": "two H on metals", "hydrogen": [{"nearest_O_Å": 2.74, "its_metals": "Zn at 1.68 Å (3 O), In at 1.90 Å (5 O)", "other_H_Å": 2.375, "Bader_charge_e": -0.47}, {"nearest_O_Å": 2.425, "its_metals": "Zn at 1.58 Å (3 O), Zn at 1.72 Å (3 O)", "other_H_Å": 2.375, "Bader_charge_e": -0.39}]}, "end_over_the_start_eV": {"r²SCAN": 0.3, "HSE06": 0.37, "DD-PBE0": 0.38, "HISS": 0.35, "HSE06, relaxed": 0.36}, "barrier_eV": {"r²SCAN": 0.52, "HSE06": 0.6, "DD-PBE0": 0.62, "HISS": 0.67, "HSE06, relaxed": 0.6}, "barrier's_range_across_methods": {"eV": 0.16, "percent_of_their_mean": 26}, "zero-point_change_eV": -0.05, "rates": {"100 °C": {"prefactor_THz": 28.0, "log10_of_the_rate_per_second": {"r²SCAN": 6.5, "HSE06": 5.3, "DD-PBE0": 5.1, "HISS": 4.3, "HSE06, relaxed": 5.3}, "range_in_decades": 2.1, "H's_rate_over_D's": 1.3}, "250 °C": {"prefactor_THz": 22.0, "log10_of_the_rate_per_second": {"r²SCAN": 8.4, "HSE06": 7.5, "DD-PBE0": 7.4, "HISS": 6.9, "HSE06, relaxed": 7.5}, "range_in_decades": 1.5, "H's_rate_over_D's": 1.2}, "400 °C": {"prefactor_THz": 20.0, "log10_of_the_rate_per_second": {"r²SCAN": 9.4, "HSE06": 8.8, "DD-PBE0": 8.6, "HISS": 8.2, "HSE06, relaxed": 8.8}, "range_in_decades": 1.2, "H's_rate_over_D's": 1.1}}}, {"hop": "from two H on metals to one H on metal and a hydroxyl", "saddles_on_the_way": 1, "H_moves_Å": [0.22, 2.65], "film's_change": {"furthest_move": "In by 0.41 Å", "bonds_broken": "1 In–O"}, "saddle": {"its_unstable_mode_moves_most": "H", "hydrogen": [{"nearest_O_Å": 2.61, "its_metals": "Zn at 1.68 Å (3 O), In at 1.93 Å (5 O)", "other_H_Å": 3.448, "Bader_charge_e": -0.48}, {"nearest_O_Å": 1.527, "its_metals": "In at 1.79 Å (4 O), Zn at 2.18 Å (4 O)", "other_H_Å": 3.448, "Bader_charge_e": -0.03}], "atoms_within_3.5_Å_of_the_moving_H_xyz": "H 0.00 0.00 0.00; O 0.77 1.22 -0.50; In -0.89 -1.53 -0.26; Zn 1.10 1.29 1.37; O -0.85 1.58 1.90; O -0.06 -1.43 -2.24; O -2.86 -0.39 -0.44; In 2.21 0.45 -1.86; O 2.70 -1.16 -0.65; O 1.68 -0.14 2.56; Zn 0.07 2.64 -1.64; In -2.92 0.45 1.47; O 0.47 -3.31 0.37; O -1.64 1.69 -2.42; H -2.24 -1.13 2.37; In -0.69 0.11 -3.43", "imaginary_wavenumber_cm⁻¹": 818}, "end": {"hydrogen_is": "one H on metal and a hydroxyl", "hydrogen": [{"nearest_O_Å": 2.607, "its_metals": "Zn at 1.69 Å (3 O), In at 1.92 Å (5 O)", "other_H_Å": 4.155, "Bader_charge_e": -0.48}, {"nearest_O_Å": 0.975, "next_O_Å": 2.57, "between_those_O_Å": 3.05, "nearest_O's_metals": "Zn at 1.96 Å (4 O), Zn at 2.04 Å (5 O), In at 2.26 Å (6 O)", "other_H_Å": 4.155, "Bader_charge_e": 0.52}], "trapped_electrons": {"of_the_highest_filled_level": "In with 4 O has 25% (and gains 0.83 e)"}}, "end_over_the_start_eV": {"r²SCAN": -0.1, "HSE06": -0.07, "DD-PBE0": 0.01, "HISS": 0.2, "HSE06, relaxed": -0.11}, "barrier_eV": {"r²SCAN": 0.79, "HSE06": 0.85, "DD-PBE0": 0.89, "HISS": 0.99, "HSE06, relaxed": 0.86}, "barrier's_range_across_methods": {"eV": 0.2, "percent_of_their_mean": 23}, "zero-point_change_eV": -0.05, "rates": {"100 °C": {"prefactor_THz": 15.0, "log10_of_the_rate_per_second": {"HSE06": 1.6, "DD-PBE0": 1.1, "HISS": -0.3, "HSE06, relaxed": 1.5}, "range_in_decades": 1.9, "H's_rate_over_D's": 2.3}, "250 °C": {"prefactor_THz": 8.6, "log10_of_the_rate_per_second": {"HSE06": 4.7, "DD-PBE0": 4.3, "HISS": 3.4, "HSE06, relaxed": 4.6}, "range_in_decades": 1.3, "H's_rate_over_D's": 1.8}, "400 °C": {"prefactor_THz": 6.8, "log10_of_the_rate_per_second": {"HSE06": 6.4, "DD-PBE0": 6.2, "HISS": 5.4, "HSE06, relaxed": 6.4}, "range_in_decades": 1.0, "H's_rate_over_D's": 1.6}}, "notes": ["At the saddle, in r²SCAN, the highest filled level lies over the conduction edge or within 0.3 eV of it, so in a larger cell the band may take its electrons.", "At the end, in r²SCAN and HSE06, the highest filled level lies over the conduction edge or within 0.3 eV of it, so in a larger cell the band may take its electrons."]}, {"hop": "from two H on metals to H₂", "saddles_on_the_way": 1, "H_moves_Å": [2.86, 1.61], "film's_change": {"furthest_move": "In by 0.44 Å", "bonds_broken": "1 In–O"}, "saddle": {"its_unstable_mode_moves_most": "H", "hydrogen": [{"nearest_O_Å": 2.63, "its_metals": "Zn at 1.93 Å (3 O), In at 2.09 Å (5 O), In at 2.34 Å (4 O)", "other_H_Å": 1.023, "Bader_charge_e": -0.12}, {"nearest_O_Å": 2.454, "its_metals": "In at 1.85 Å (4 O)", "other_H_Å": 1.023, "Bader_charge_e": -0.24}], "atoms_within_3.5_Å_of_the_moving_H_xyz": "H 0.00 0.00 0.00; H 0.96 0.05 -0.35; Zn -1.34 -1.39 0.01; In -1.62 1.30 -0.26; In 0.80 -0.02 -2.19; O -0.11 -2.25 1.36; Zn 0.61 -0.75 2.46; O -1.13 0.85 -2.31; O 0.47 2.70 0.03; O -0.91 -2.06 -1.87; O 0.67 1.33 2.72; O 1.77 -2.07 -1.57; O 2.97 1.01 0.68; Ga 0.01 2.78 1.80; Zn 1.35 -3.08 0.19; Zn 2.35 2.39 -0.58; O -1.82 2.53 1.56", "imaginary_wavenumber_cm⁻¹": 809}, "end": {"hydrogen_is": "H₂", "hydrogen": [{"nearest_O_Å": 2.353, "its_metals": "Zn at 1.92 Å (4 O)", "other_H_Å": 0.786, "Bader_charge_e": -0.23}, {"nearest_O_Å": 1.64, "its_metals": "Zn at 2.24 Å (4 O)", "other_H_Å": 0.786, "Bader_charge_e": 0.21}], "trapped_electrons": {"of_the_highest_filled_level": "In with 4 O has 20% (and gains 0.68 e), Zn with 3 O has 17% (and gains 0.37 e)", "closest_of_those_metals": "In–Zn at 2.63 Å, against 3.36 in the perfect film"}}, "end_over_the_start_eV": {"r²SCAN": 0.25, "HSE06": 0.31, "DD-PBE0": 0.36, "HISS": 0.5, "HSE06, relaxed": 0.3}, "barrier_eV": {"r²SCAN": 1.2, "HSE06": 1.3, "DD-PBE0": 1.36, "HISS": 1.5, "HSE06, relaxed": 1.3}, "barrier's_range_across_methods": {"eV": 0.3, "percent_of_their_mean": 22}, "zero-point_change_eV": -0.06, "rates": {"100 °C": {"prefactor_THz": 67.0, "log10_of_the_rate_per_second": {"r²SCAN": -2.4, "HSE06": -3.8, "DD-PBE0": -4.5, "HISS": -6.4, "HSE06, relaxed": -3.7}, "range_in_decades": 4.0, "H's_rate_over_D's": 2.2}, "250 °C": {"prefactor_THz": 37.0, "log10_of_the_rate_per_second": {"r²SCAN": 2.0, "HSE06": 1.0, "DD-PBE0": 0.5, "HISS": -0.9, "HSE06, relaxed": 1.1}, "range_in_decades": 2.9, "H's_rate_over_D's": 1.8}, "400 °C": {"prefactor_THz": 29.0, "log10_of_the_rate_per_second": {"r²SCAN": 4.5, "HSE06": 3.7, "DD-PBE0": 3.3, "HISS": 2.2, "HSE06, relaxed": 3.8}, "range_in_decades": 2.2, "H's_rate_over_D's": 1.6}}}]}], "note_on_the_runs": "A run of rough relaxations has up to four, with the time of all and the steps of the longest.", "run_times": ["rough r²SCAN relaxations of a search, in our DFT code, 8 runs (163 atoms): 315 to 646 s each on 8 vCPUs (AMD EPYC, Intel Xeon).", "rough r²SCAN bands, with their saddles and descents, in our DFT code, 25 runs (163 atoms): 347 to 2,375 s each on 8 vCPUs (AMD EPYC, Intel Xeon).", "r²SCAN saddle search and single point, in our DFT code, 3 runs (163 atoms): 262 to 279 s each on 8 vCPUs (AMD EPYC).", "single points in HSE06, DD-PBE0, HISS, with the search for lower states, in our DFT code, 6 runs (163 atoms): 36 to 108 s each on one H200.", "HSE06 saddle search and single point, in our DFT code, 3 runs (163 atoms): 28 to 34 s each on one H200.", "r²SCAN relaxation and single point, in our DFT code, 3 runs (163 atoms): 283 to 431 s each on 8 vCPUs (AMD EPYC, Intel Xeon).", "HSE06 relaxation and single point, in our DFT code, 3 runs (163 atoms): 22 to 29 s each on one H200.", "the whole cell's rough r²SCAN force constants, by finite differences, in our DFT code, 4 runs (163 atoms): 159 to 174 s each on one H200."]}